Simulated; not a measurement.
{"formula": "SrSnSe3", "space_group": "Pnma", "property": "phonon spectrum", "method": {"name": "harmonic phonons by finite displacements in r²SCAN+rVV10", "program": "The DFT code for the forces and phonopy 4.13 for the interpolation, with our own scripts for the force constants and sums", "known_error": "In our tests of r²SCAN on insulators without moments, the highest optical frequency at Γ, without any longitudinal shift, was typically 1.3% from the measured one (91 crystals) and the entropy at 298 K 1.2% (62), with nine in ten within about 6 and 4%, but one soft polar mode was 30% too low."}, "notes": ["The force constants are from frozen waves at 8 distinct wavevectors, on a superlattice that is at least 8 Å across.", "The LO–TO splitting is from Born charges and ε∞ found by perturbation theory with r²SCAN.", "The optical frequencies at Γ are without the shift of the longitudinal modes.", "On a superlattice under 10 Å across the displacements may be off by 5% or more, since it has few of the long waves on which they rest.", "The sums over the modes are given whether or not the crystal survives to each temperature, and leave out anharmonicity and thermal expansion.", "An instability between the calculated wavevectors could be missed, as could a weak one to a uniform strain.", "The Debye temperature is that of a Debye spectrum with the same mean frequency, and can lie far from the usual one, which rests on the sound waves.", "The dispersion's lines are in the reciprocal axes of the conventional cell, and run from Γ up to the wave that doubles the primitive cell. A point with * is interpolated, which is least sure for the lowest branches, and can make a real mode imaginary. At ζ = 0 the longitudinal modes have their shift for that direction. On a superlattice under 10 Å across, a low mode with * can be off by half or more, as one was in our test of HfVGe.", "Wavevectors q are in the reciprocal axes of the conventional cell.", "The values leave out spin–orbit coupling."], "caution": "The crystal's structure or ground state is in some doubt; see the notes after the results.", "values": {"has_imaginary_modes": false, "highest_frequency_cm-1": 231, "optical_frequencies_at_gamma_cm-1": [41, 42, 48, 49, 60, 61, 63, 63, 65, 66, 70, 76, 81, 83, 88, 91, 92, 92, 103, 104, 108, 109, 110, 115, 116, 118, 118, 124, 124, 127, 128, 130, 130, 137, 138, 140, 144, 145, 147, 148, 149, 153, 158, 170, 170, 174, 174, 175, 175, 184, 193, 196, 197, 203, 208, 219, 227], "highest_longitudinal_frequency_at_gamma_cm-1": 231, "frequencies_at_zone_boundary_cm-1": {"q = (0, 0, 1/2)": [23, 23, 25, 25, 41, 41, 57, 57, 60, 60, 64, 64, 66, 66, 76, 76, 92, 92, 93, 93, 99, 99, 103, 103, 109, 109, 114, 114, 118, 118, 128, 128, 130, 130, 132, 132, 138, 138, 145, 145, 146, 146, 148, 148, 157, 157, 171, 171, 174, 174, 175, 175, 188, 188, 197, 197, 214, 214, 229, 229], "q = (1/2, 0, 0)": [36, 36, 45, 45, 46, 46, 55, 55, 61, 61, 63, 63, 67, 67, 71, 71, 76, 76, 94, 94, 97, 97, 104, 104, 112, 112, 114, 114, 117, 117, 121, 121, 122, 122, 124, 124, 139, 139, 144, 144, 151, 151, 155, 155, 164, 164, 172, 172, 172, 172, 179, 179, 186, 186, 205, 205, 210, 210, 224, 224], "q = (1/2, 0, 1/2)": [39, 39, 39, 39, 47, 47, 53, 53, 60, 60, 68, 68, 71, 71, 72, 72, 77, 77, 87, 87, 103, 103, 104, 104, 107, 107, 113, 113, 116, 116, 122, 122, 122, 122, 124, 124, 142, 142, 146, 146, 151, 151, 156, 156, 163, 163, 172, 172, 172, 172, 179, 179, 188, 188, 199, 199, 216, 216, 221, 221], "q = (0, 1/2, 1/2)": [67, 67, 69, 69, 71, 71, 73, 73, 80, 80, 83, 83, 85, 85, 87, 87, 101, 101, 107, 107, 108, 108, 117, 117, 118, 118, 121, 121, 125, 125, 130, 130, 135, 135, 135, 135, 142, 142, 143, 143, 151, 151, 155, 155, 156, 156, 157, 157, 168, 168, 169, 169, 188, 188, 188, 188, 205, 205, 208, 208], "q = (1/2, 1/2, 1/2)": [67, 67, 67, 67, 72, 72, 72, 72, 76, 76, 76, 76, 91, 91, 91, 91, 101, 101, 101, 101, 111, 111, 111, 111, 115, 115, 115, 115, 126, 126, 126, 126, 137, 137, 137, 137, 145, 145, 145, 145, 154, 154, 154, 154, 161, 161, 161, 161, 171, 171, 171, 171, 186, 186, 186, 186, 208, 208, 208, 208], "q = (0, 1/2, 0)": [68, 68, 69, 69, 69, 69, 74, 74, 80, 80, 82, 82, 86, 86, 86, 86, 100, 100, 107, 107, 111, 111, 114, 114, 118, 118, 121, 121, 124, 124, 130, 130, 134, 134, 135, 135, 142, 142, 146, 146, 153, 153, 154, 154, 155, 155, 157, 157, 168, 168, 169, 169, 188, 188, 188, 188, 206, 206, 208, 208], "q = (1/2, 1/2, 0)": [69, 69, 69, 69, 70, 70, 70, 70, 75, 75, 75, 75, 92, 92, 92, 92, 100, 100, 100, 100, 111, 111, 111, 111, 116, 116, 116, 116, 125, 125, 125, 125, 138, 138, 138, 138, 145, 145, 145, 145, 152, 152, 152, 152, 162, 162, 162, 162, 171, 171, 171, 171, 186, 186, 186, 186, 208, 208, 208, 208]}, "dispersion_cm-1": {"(ζ, 0, 0)": {"ζ = 0": [0, 0, 0, 41, 42, 48, 49, 60, 61, 63, 63, 65, 66, 72, 76, 82, 83, 88, 91, 92, 92, 103, 104, 108, 109, 110, 115, 118, 118, 124, 125, 127, 128, 128, 130, 130, 137, 138, 140, 144, 145, 147, 148, 153, 156, 158, 170, 174, 174, 175, 175, 176, 193, 196, 197, 203, 208, 209, 219, 227], "ζ = 1/4*": [20, 24, 33, 42, 45, 46, 54, 57, 60, 61, 62, 65, 67, 73, 73, 80, 82, 82, 83, 91, 95, 106, 109, 110, 111, 111, 112, 112, 114, 121, 123, 124, 124, 125, 128, 128, 138, 139, 145, 145, 145, 146, 154, 154, 159, 161, 171, 173, 173, 174, 176, 178, 186, 193, 203, 206, 207, 210, 221, 226], "ζ = 1/2": [36, 36, 45, 45, 46, 46, 55, 55, 61, 61, 63, 63, 67, 67, 71, 71, 76, 76, 94, 94, 97, 97, 104, 104, 112, 112, 114, 114, 117, 117, 121, 121, 122, 122, 124, 124, 139, 139, 144, 144, 151, 151, 155, 155, 164, 164, 172, 172, 172, 172, 179, 179, 186, 186, 205, 205, 210, 210, 224, 224]}, "(0, ζ, 0)": {"ζ = 0": [0, 0, 0, 41, 42, 48, 49, 60, 61, 63, 63, 65, 66, 70, 76, 81, 83, 88, 91, 92, 92, 103, 104, 108, 109, 110, 115, 116, 118, 119, 124, 125, 127, 128, 130, 131, 138, 140, 144, 145, 147, 148, 149, 153, 158, 170, 170, 174, 174, 175, 175, 184, 193, 196, 196, 197, 203, 208, 219, 227], "ζ = 1/4*": [46, 49, 58, 58, 59, 62, 68, 70, 71, 74, 74, 80, 82, 84, 88, 89, 97, 97, 100, 101, 104, 105, 106, 108, 108, 111, 114, 115, 121, 123, 126, 131, 131, 133, 136, 136, 141, 143, 144, 145, 146, 152, 154, 156, 160, 161, 165, 169, 171, 173, 174, 175, 181, 183, 185, 195, 203, 208, 212, 214], "ζ = 1/2": [68, 68, 69, 69, 69, 69, 74, 74, 80, 80, 82, 82, 86, 86, 86, 86, 100, 100, 107, 107, 111, 111, 114, 114, 118, 118, 121, 121, 124, 124, 130, 130, 134, 134, 135, 135, 142, 142, 146, 146, 153, 153, 154, 154, 155, 155, 157, 157, 168, 168, 169, 169, 188, 188, 188, 188, 206, 206, 208, 208]}, "(0, 0, ζ)": {"ζ = 0": [0, 0, 0, 41, 42, 48, 49, 60, 61, 63, 63, 65, 66, 70, 80, 81, 83, 88, 91, 92, 92, 103, 104, 108, 109, 110, 115, 116, 118, 118, 124, 127, 128, 130, 130, 137, 137, 138, 143, 144, 145, 147, 148, 149, 158, 158, 170, 170, 174, 174, 175, 175, 184, 195, 196, 197, 208, 219, 227, 231], "ζ = 1/4*": [12, 13, 21, 34, 35, 53, 54, 57, 60, 63, 64, 64, 65, 69, 77, 78, 90, 90, 92, 92, 93, 103, 104, 105, 109, 109, 114, 115, 118, 118, 127, 127, 128, 130, 130, 136, 137, 138, 143, 145, 145, 147, 148, 149, 157, 157, 170, 170, 174, 174, 175, 175, 185, 192, 197, 197, 210, 218, 227, 230], "ζ = 1/2": [23, 23, 25, 25, 41, 41, 57, 57, 60, 60, 64, 64, 66, 66, 76, 76, 92, 92, 93, 93, 99, 99, 103, 103, 109, 109, 114, 114, 118, 118, 128, 128, 130, 130, 132, 132, 138, 138, 145, 145, 146, 146, 148, 148, 157, 157, 171, 171, 174, 174, 175, 175, 188, 188, 197, 197, 214, 214, 229, 229]}}, "density_of_states": {"bin_width_cm-1": 20, "percent_of_modes": [0, 1, 5, 15, 9, 16, 14, 15, 11, 7, 6, 1]}, "mean_frequency_cm-1": 125, "mean_frequency_by_element_cm-1": {"Sr": 101, "Sn": 126, "Se": 133}, "debye_temperature_of_the_mean_frequency_K": 240, "widest_gap_cm-1": 0, "zero_point_energy_meV_per_atom": 23.2, "vibrational_free_energy_meV_per_atom": {"50 K": 22, "100 K": 17, "200 K": -8, "298 K": -44, "600 K": -199, "1000 K": -464}, "vibrational_entropy_J_per_K_mol_atoms": {"50 K": 5.4, "100 K": 15.7, "200 K": 30.6, "298 K": 40.0, "600 K": 57.1, "1000 K": 69.8}, "isochoric_heat_capacity_J_per_K_mol_atoms": {"50 K": 10.4, "100 K": 18.9, "200 K": 23.2, "298 K": 24.1, "600 K": 24.7, "1000 K": 24.9}, "isochoric_specific_heat_at_298_K_J_per_g_K": 0.272, "mean_on_site_force_constant_N_per_m": {"Sr": 57, "Sn": 135, "Se": 90}, "rms_displacement_along_one_axis_at_298_K_Å": {"Sr": 0.11, "Sn": 0.096, "Se": 0.098}, "rms_displacement_along_one_axis_at_0_K_Å": {"Sr": 0.046, "Sn": 0.039, "Se": 0.043}, "rms_displacement_by_axis_at_298_K_Å": {"Sr": {"a": 0.118, "b": 0.097, "c": 0.115}, "Sn": {"a": 0.1, "b": 0.09, "c": 0.098}, "Se": {"a": 0.099, "b": 0.096, "c": 0.097}}}, "structure": {"cell": {"a": 8.562, "b": 4.06, "c": 14.845}, "sites": [["Sr", "4c", 0.0824, 0.25, 0.1768], ["Sn", "4c", 0.3275, 0.25, 0.9397], ["Se", "4c", 0.1958, 0.25, 0.7816], ["Se", "4c", 0.3545, 0.25, 0.503], ["Se", "4c", 0.4697, 0.25, 0.1075]], "relaxed_in": "r²SCAN+rVV10", "starting_structure": "a guess, made by putting other elements into another crystal's structure, and relaxing or resizing it with learned potentials"}, "ground_state": {"method": "r²SCAN+rVV10", "program": "dft", "energy_above_hull_meV_per_atom": 2, "magnetic_order": "none"}, "notes_on_the_results": {"notes": ["The zone's boundary is listed only where a wave doubles the cell. The softest mode there has 53% of its kinetic energy on Se, 27% on Sn and 20% on Sr, and moves the atoms mostly along a.", "The spectrum has no gap wider than 6 cm⁻¹.", "The remaining notes are on the crystal's structure and ground state.", "In r²SCAN+rVV10, a gap as narrow as this crystal's is often half the real one, or less."]}, "run_times": {"this_property": ["r²SCAN+rVV10 single point, 83 runs: from 26 s (20 atoms, 128 k-points) to 2.2 min (40 atoms, 64 k-points) on 16 vCPUs, summing to 1.9 h.", "r²SCAN DFPT permittivity and Born charges with their ground state (20 atoms, 84 k-points, 480-point k-mesh for the density and further k-points of its own for the field's response): 3.6 min on 16 vCPUs (AMD EPYC).", "phonopy, phonon spectrum and thermal properties from given force constants (20 atoms): 6 s on 4 vCPUs (Intel Xeon).", "phonopy, phonon density of states from given force constants (20 atoms): 2 s on 4 vCPUs (Intel Xeon).", "phonopy, phonon dispersion from given force constants (20 atoms): 1 s on 4 vCPUs (Intel Xeon).", "Together these used 31 vCPU-hours."]}}